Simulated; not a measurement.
{"film": "amorphous In–Ga–Zn oxide (In:Ga:Zn = 1:1:2)", "defect": "one H in an oxygen vacancy", "series": "Single H atoms in oxygen vacancies in amorphous In–Ga–Zn oxide (In:Ga:Zn = 1:1:2), from site to site", "method": "Plane-wave PAW DFT in our DFT code, at the one k-point (¼, ¼, ¼) and at the film's own fixed lattice. r²SCAN found the structures, with the middle of a smooth cutoff at 330 eV in the searches and then at 540 eV. HSE06, DD-PBE0 and HISS are single points at those structures, at 510 eV. DD-PBE0 has 1/ε∞ = 0.28 of exact exchange, by the film's calculated ε∞, and HISS is a double range-separated hybrid. An even number of electrons was relaxed without spin, and then tested for a lower magnetic state in r²SCAN, but in the hybrids only at saddles with a narrow gap. \"HSE06, relaxed\" is no single point, but has each structure converged again in HSE06. At each charge DFT relaxed starting structures about the site, and for a full shell that stayed there a learned potential proposed more. The lowest form at the site was taken, which needn't be the lowest in the cell. Where hops were searched, it then settled, step by step, into any lower minimum that it reaches with its electrons kept, either over less than 0.2 eV or, if that minimum is no hop away, by a way no higher than its lowest hop. Values are for the settled form unless they say otherwise. Only forms with the H on metal were searched, and a hydroxyl beside trapped electrons may lie lower. Further electrons count as the defect's if a metal within 4.2 Å of the H has a good share of them, so their trap may be a new bond beside it. Some starts at −1 moved metals or an O by 1 to 3 Å to make room for one, and how fast such a form arises is unknown. The learned potential followed up only the first round of those starts, and only where that gave a new or lower form. A hop moves an O or H by over 1.5 Å to another site, or changes what an H is bonded to. It keeps any trapped electrons at every minimum and saddle on its way, and in r²SCAN has a barrier back of at least 0.15 eV. Its barrier is r²SCAN's highest saddle over the start, with no zero-point energy or correction for images. Where it has several, those within 0.1 eV of that one were tested too, and some lower ones, as where its prefactor is large. Its rate adds the waiting time over any of them that lengthens the wait by a quarter or more in some method. An untested one may still be the slowest. A rate is along that one way, and counts no time in any minimum but the start. A hop's end may fall further. A single hop may be undone, so these aren't the activation energies of diffusion. Climbing-image nudged elastic bands (NEBs) ran towards the likeliest neighbouring minima. A saddle was sought at each hump, and any that converged was relaxed down both sides, until saddles, or NEBs with no hump, joined the two ends, or a few rounds had run. The lowest hops found are given, with each sort of end in turn. Rates are from harmonic transition-state theory with quantum modes and no thermal expansion, times Skodje and Truhlar's tunnelling factor for a parabolic barrier. A prefactor is one saddle's rate divided by exp(−barrier/kT), so it includes the zero-point energy, which the barrier leaves out. Every method's rate has r²SCAN's prefactor, in which any other mode within 15 cm⁻¹ of zero counts as 15. The modes are the whole cell's, at the lower cutoff. Structures and charges are r²SCAN's. In, Ga and Zn count as bonded to O within 2.65, 2.35 and 2.5 Å, and to H within 2.45, 2.2 and 2.25. A bond to O is broken or made if it passes that by 0.15 Å on both sides. Coordinates are in Å from the O, the vacant site, the H or the middle of two H.", "film's_making": "The film is modelled by 8 cubic, periodic and stoichiometric cells of 162 atoms, with no surface and no hydrogen of their own. A learned potential cooled each from a melt, at 30 K/ps from 1,900 to 700 K, at no pressure. Most compositions were cooled more slowly, but those like this one then tend to crystallise. r²SCAN relaxed the cells to zero pressure, though a cube keeps a shear stress of about 1 GPa, and aged them: it put a vacancy (neutral, and +2) or a proton at each O, or a hydride beside each metal atom, relaxed, undid that and relaxed again, and kept any form that was over 0.04 eV lower with no O–O or metal–metal bond. A wider search can still find lower ones. A sputtered or ALD film isn't made so, and its structure may differ.", "known_errors": "At 34 sites r²SCAN's search was repeated with twice the effort and another seed. Of their 50 lowest barriers, 37 stayed within 0.05 eV. The rest moved by a median of 24%, and three several-fold, mostly as the defect began in another form. At the full cutoff and with opposite finite differences, 12 hops' r²SCAN prefactors moved by 0.08 of a decade (root mean square; 20%), but the harmonic approximation itself wasn't tested. Converged again in cells eight times as large, in r²SCAN at the lower cutoff, 61 barriers moved by 0.10 eV (root mean square; 12% of their mean), and most where the defect rearranges the film widely. Nine more had saddles whose filled level lay over r²SCAN's conduction edge or within 0.3 eV of it, and at least four of those ionised. Even with their electrons kept at the defect, the nine fell by 25% on average (17% in HSE06 at those structures), and two by over 75%. At the same structures, 31 r²SCAN barriers differed in VASP by 0.05 eV (root mean square; 6%). Against the RPA at the same structures, 36 barriers of defects with H were on average 12% lower in r²SCAN, and 7 to 8% in HSE06 and DD-PBE0, while HISS's scattered by 12%. For 24 of bare vacancies, the root mean square difference was 5% in HSE06 and DD-PBE0, 10% in r²SCAN and 14% in HISS.", "lab_check": "We found no measured barrier or rate that is known to be this defect's, so these values are unchecked. Models of films' anneals and transistors' drift that were built on like calculations have missed their tests against measurements.", "cell": {"atoms": "In18 Ga18 Zn36 O90", "side_Å": 12.8, "film's_density_g/cm³": 5.67}, "site": "cell 6, site 116 (InZn3), an O that was chosen at random, apart from its cell's others", "charges": [{"charge": "+1", "start": {"vacant_O_site_in_the_perfect_film": {"its_metals_(and_how_many_O_each_has)": "Zn at 1.93 Å (4 O), Zn at 2.01 Å (5 O), In at 2.08 Å (5 O), Zn at 2.11 Å (4 O)", "Bader_charge_e": -1.27, "electron's_potential_energy_over_the_mean_at_O_eV": 0.13}, "hydrogen_is": "H on metal", "hydrogen": [{"nearest_O_Å": 2.773, "its_metals": "Zn at 1.65 Å (3 O), In at 1.90 Å (4 O)", "Bader_charge_e": -0.44}]}, "search": "49 relaxations at neighbouring places, 37 NEBs and 42 saddles", "hops": [{"hop": "from H on metal to a hydroxyl", "saddles_on_the_way": 4, "H_moves_Å": [2.11], "film's_change": {"furthest_move": "Zn by 1.68 Å", "move_over_0.5_Å": "3 Zn and 1 In", "bonds_broken": "1 In–O and 3 Zn–O", "bonds_made": "5 Zn–O"}, "saddle": {"its_unstable_mode_moves_most": "H", "hydrogen": [{"nearest_O_Å": 1.435, "next_O_Å": 2.84, "between_those_O_Å": 3.58, "nearest_O's_metals": "Ga at 1.92 Å (4 O), Zn at 1.94 Å (3 O), In at 2.27 Å (6 O)", "its_metals": "In at 1.90 Å (3 O), Zn at 2.23 Å (3 O)", "Bader_charge_e": 0.08}], "atoms_within_3.5_Å_of_the_moving_H_xyz": "H 0.00 0.00 0.00; O 0.14 0.56 1.31; In -0.74 -0.55 -1.66; Zn -1.01 1.92 0.51; Ga 1.94 1.16 1.54; O 1.40 -2.47 -0.11; O 2.79 0.61 0.02; In -0.82 -1.05 2.59; Zn 2.69 -1.19 -0.39; O -0.08 2.94 -0.93; O -2.98 -0.79 -0.59; O -1.55 -2.46 1.23; O -1.86 0.96 -2.71", "imaginary_wavenumber_cm⁻¹": 941}, "end": {"hydrogen_is": "a hydroxyl", "hydrogen": [{"nearest_O_Å": 0.982, "next_O_Å": 2.45, "between_those_O_Å": 3.34, "nearest_O's_metals": "Ga at 1.99 Å (4 O), Zn at 2.07 Å (3 O), In at 2.37 Å (6 O)", "Bader_charge_e": 0.58}], "trapped_electrons": {"of_the_highest_filled_level": "In with 2 O has 27% (and gains 0.96 e), Zn with 3 O has 6% (and gains 0.13 e)", "closest_of_those_metals": "In–Zn at 2.81 Å, against 3.27 in the perfect film"}}, "end_over_the_start_eV": {"r²SCAN": 0.07, "HSE06": -0.01, "DD-PBE0": 0.02, "HISS": 0.16, "HSE06, relaxed": 0.0}, "barrier_eV": {"r²SCAN": 0.68, "HSE06": 0.74, "DD-PBE0": 0.78, "HISS": 0.95, "HSE06, relaxed": 0.75}, "barrier's_range_across_methods": {"eV": 0.26, "percent_of_their_mean": 34}, "zero-point_change_eV": -0.1, "rates": {"100 °C": {"prefactor_THz": 2900.0, "log10_of_the_rate_per_second": {"r²SCAN": 6.3, "HSE06": 5.5, "DD-PBE0": 5.0, "HISS": 2.7, "HSE06, relaxed": 5.4}, "range_in_decades": 3.6, "H's_rate_over_D's": 2.6}, "250 °C": {"prefactor_THz": 1400.0, "log10_of_the_rate_per_second": {"r²SCAN": 8.6, "HSE06": 8.0, "DD-PBE0": 7.6, "HISS": 6.0, "HSE06, relaxed": 8.0}, "range_in_decades": 2.5, "H's_rate_over_D's": 1.9}, "400 °C": {"prefactor_THz": 1000.0, "log10_of_the_rate_per_second": {"r²SCAN": 9.9, "HSE06": 9.5, "DD-PBE0": 9.2, "HISS": 7.9, "HSE06, relaxed": 9.4}, "range_in_decades": 2.0, "H's_rate_over_D's": 1.7}}}, {"hop": "from H on metal to a hydroxyl", "saddles_on_the_way": 2, "H_moves_Å": [2.83], "film's_change": {"furthest_move": "Zn by 0.67 Å", "move_over_0.5_Å": "1 Zn", "bonds_broken": "2 Zn–O", "bonds_made": "1 Ga–O and 3 Zn–O"}, "saddle": {"its_unstable_mode_moves_most": "H", "hydrogen": [{"nearest_O_Å": 1.516, "its_metals": "Zn at 1.91 Å (3 O), In at 1.91 Å (4 O)", "Bader_charge_e": -0.03}], "atoms_within_3.5_Å_of_the_moving_H_xyz": "H 0.00 0.00 0.00; O -0.57 -0.81 1.15; Zn 1.80 0.65 -0.11; In -0.47 0.51 -1.79; O 2.19 -1.12 0.27; O -2.43 0.50 -0.39; Ga -2.25 -1.30 0.23; O 0.97 1.93 1.48; In 0.67 -2.47 0.65; In 0.02 0.39 2.75; O -1.04 -2.56 -0.63; Zn -0.19 3.16 0.57; O 0.63 -0.35 -3.37; O -2.07 1.08 2.60", "imaginary_wavenumber_cm⁻¹": 1007}, "end": {"hydrogen_is": "a hydroxyl", "hydrogen": [{"nearest_O_Å": 0.98, "next_O_Å": 2.29, "between_those_O_Å": 2.72, "nearest_O's_metals": "Ga at 2.13 Å (5 O), In at 2.15 Å (6 O), In at 2.18 Å (6 O)", "Bader_charge_e": 0.54}], "trapped_electrons": {"of_the_highest_filled_level": "In with 4 O has 17% (and gains 0.77 e), Zn with 3 O has 14% (and gains 0.35 e)", "closest_of_those_metals": "In–Zn at 2.61 Å, against 3.25 in the perfect film"}}, "end_over_the_start_eV": {"r²SCAN": -0.01, "HSE06": -0.01, "DD-PBE0": 0.04, "HISS": 0.27, "HSE06, relaxed": -0.01}, "barrier_eV": {"r²SCAN": 0.92, "HSE06": 1.05, "DD-PBE0": 1.11, "HISS": 1.38, "HSE06, relaxed": 1.05}, "barrier's_range_across_methods": {"eV": 0.46, "percent_of_their_mean": 41}, "zero-point_change_eV": -0.11, "rates": {"100 °C": {"prefactor_THz": 270.0, "log10_of_the_rate_per_second": {"r²SCAN": 2.0, "HSE06": 0.3, "DD-PBE0": -0.6, "HISS": -4.2, "HSE06, relaxed": 0.2}, "range_in_decades": 6.2, "H's_rate_over_D's": 2.6}, "250 °C": {"prefactor_THz": 110.0, "log10_of_the_rate_per_second": {"r²SCAN": 5.1, "HSE06": 3.9, "DD-PBE0": 3.3, "HISS": 0.7, "HSE06, relaxed": 3.9}, "range_in_decades": 4.4, "H's_rate_over_D's": 1.9}, "400 °C": {"prefactor_THz": 72.0, "log10_of_the_rate_per_second": {"r²SCAN": 7.0, "HSE06": 6.0, "DD-PBE0": 5.5, "HISS": 3.5, "HSE06, relaxed": 6.0}, "range_in_decades": 3.4, "H's_rate_over_D's": 1.6}}}, {"hop": "from H on metal to a hydroxyl", "saddles_on_the_way": 2, "H_moves_Å": [3.0], "film's_change": {"furthest_move": "Zn by 0.56 Å", "move_over_0.5_Å": "1 Zn", "bonds_broken": "1 Zn–O", "bonds_made": "2 Zn–O"}, "saddle": {"its_unstable_mode_moves_most": "H", "hydrogen": [{"nearest_O_Å": 1.516, "its_metals": "Zn at 1.67 Å (3 O), In at 1.95 Å (4 O)", "Bader_charge_e": -0.05}], "atoms_within_3.5_Å_of_the_moving_H_xyz": "H 0.00 0.00 0.00; O 1.00 -0.68 0.92; Zn 0.89 1.24 0.67; In -1.37 0.92 -1.04; In -0.41 -2.12 1.52; O -0.36 0.01 -2.68; O -1.89 -2.08 -0.03; O -1.77 -0.70 2.18; Zn 2.63 -1.50 0.31; O -0.01 2.30 2.23; Ga -3.07 -0.86 0.84; O 2.00 -2.21 -1.54; O -3.24 0.96 0.35; O 2.36 2.41 0.84", "imaginary_wavenumber_cm⁻¹": 943}, "end": {"hydrogen_is": "a hydroxyl", "hydrogen": [{"nearest_O_Å": 0.981, "next_O_Å": 1.99, "between_those_O_Å": 2.75, "nearest_O's_metals": "Zn at 2.04 Å (3 O), Zn at 2.04 Å (4 O), In at 2.25 Å (6 O)", "Bader_charge_e": 0.58}], "trapped_electrons": {"of_the_highest_filled_level": "In with 4 O has 19% (and gains 0.72 e), Zn with 3 O has 18% (and gains 0.40 e)", "closest_of_those_metals": "In–Zn at 2.54 Å, against 3.25 in the perfect film"}}, "end_over_the_start_eV": {"r²SCAN": -0.71, "HSE06": -0.78, "DD-PBE0": -0.76, "HISS": -0.63, "HSE06, relaxed": -0.77}, "barrier_eV": {"r²SCAN": 0.93, "HSE06": 1.0, "DD-PBE0": 1.04, "HISS": 1.23, "HSE06, relaxed": 1.0}, "barrier's_range_across_methods": {"eV": 0.3, "percent_of_their_mean": 29}, "zero-point_change_eV": -0.08, "rates": {"100 °C": {"prefactor_THz": 77.0, "log10_of_the_rate_per_second": {"r²SCAN": 1.4, "HSE06": 0.4, "DD-PBE0": -0.2, "HISS": -2.7, "HSE06, relaxed": 0.4}, "range_in_decades": 4.0, "H's_rate_over_D's": 2.3}, "250 °C": {"prefactor_THz": 38.0, "log10_of_the_rate_per_second": {"r²SCAN": 4.7, "HSE06": 3.9, "DD-PBE0": 3.5, "HISS": 1.8, "HSE06, relaxed": 3.9}, "range_in_decades": 2.9, "H's_rate_over_D's": 1.8}, "400 °C": {"prefactor_THz": 28.0, "log10_of_the_rate_per_second": {"r²SCAN": 6.5, "HSE06": 6.0, "DD-PBE0": 5.6, "HISS": 4.3, "HSE06, relaxed": 6.0}, "range_in_decades": 2.2, "H's_rate_over_D's": 1.6}}}]}], "note_on_the_runs": "A run of rough relaxations has up to four, with the time of all and the steps of the longest.", "run_times": ["rough r²SCAN relaxations of a search, in our DFT code, 15 runs (162 atoms): 239 to 587 s each on 8 vCPUs (AMD EPYC).", "rough r²SCAN bands, with their saddles and descents, in our DFT code, 37 runs (162 atoms): 96 to 1,597 s each on 8 vCPUs (AMD EPYC).", "r²SCAN saddle search and single point, in our DFT code, 3 runs (162 atoms): 265 to 368 s each on 8 vCPUs (AMD EPYC).", "single points in HSE06, DD-PBE0, HISS, with the search for lower states, in our DFT code, 6 runs (162 atoms): 41 to 64 s each on one H200.", "HSE06 saddle search and single point, in our DFT code, 3 runs (162 atoms): 34 to 38 s each on one H200.", "r²SCAN relaxation and single point, in our DFT code, 3 runs (162 atoms): 228 to 259 s each on 8 vCPUs (AMD EPYC).", "HSE06 relaxation and single point, in our DFT code, 3 runs (162 atoms): 26 to 28 s each on one H200.", "the whole cell's rough r²SCAN force constants, by finite differences, in our DFT code, 4 runs (162 atoms): 156 to 174 s each on one H200."]}